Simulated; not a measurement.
{"series": "Selective deposition: each precursor on a layer of SiMe₂(nBu)(NMe₂) [butyl(dimethylamino)dimethylsilane] on bare Mo(110)", "what_changes": "the precursor", "about": "These values are gathered from the members' own records, and the series may have further members that aren't given here. A pair of members is compared in the methods that have both. The methods disagree on it if two put it in opposite orders, each by more than any stated margin, and it's otherwise too close to tell if one is within that margin. Signs are counted likewise. A percentage is null where the mean size is within the margin. Agreement between methods doesn't show that they're right.", "quantities": [{"quantity": "the whole precursor's adsorption energy on the full layer, in eV", "methods_and_checks": ["Plane-wave PAW DFT on slabs in the DFT code. Learned potentials proposed the structures, r²SCAN+rVV10 converged them, and any other method is a single point on those. Energies have no zero-point terms. Each member has the fastest of its searched reactions, by transition-state theory at 250 °C and 10 Pa, so the sort can change along the series. A product can fall back until its by-product leaves, or until a further step uses it up, which is assumed to take a second. An H atom that splits off an arriving molecule on a metal is assumed not to return. The layer is one packing in a small periodic cell, on an ideal slab, and a missing molecule repeats in every cell. A real layer has a range of gaps, and boundaries and dirt, and can spread aside to make room. A co-reactant can also change it, as by hydrolysing a silane's remaining ligands. So these numbers don't say whether a real film grows. No barrier in a layer has been checked against a measurement. Forty cases on layers were searched again, from another seed and with twice the effort. In r²SCAN+rVV10, 76 bound states moved by 0.06 eV on average (5% of the binding), and three were lower by 0.2 to 0.9 eV. 126 reactions' tops moved by 0.15 eV (13% of their mean distance from the gas's level): 12 were lower by 0.2 to 1.3 eV, and 14 higher by 0.2 to 1.0. So the fastest rate at 250 °C moved over a hundredfold on 17 of 75 faces. Both searches share their potentials and their rules for sites, and can miss the same path. These are calculated steps on ideal slabs, and no forecast of whether or where a film grows, even where the methods agree. A rule that we built on such steps called 22 of 50 published cases of selective deposition rightly (44%), where always saying “no selectivity” gets 25."], "members": [{"member": "Mo(CO)₆ [hexacarbonylmolybdenum]", "r²SCAN+rVV10": -0.53, "rev-vdW-DF2": -0.41, "optB88-vdW": -0.68}, {"member": "MoCl₅ [molybdenum pentachloride]", "note": "It's held by a transfer of charge, with no bond, and so this depends on its coverage.", "r²SCAN+rVV10": -2.58, "rev-vdW-DF2": -2.06, "optB88-vdW": -2.3}, {"member": "MoO₂Cl₂ [dichlorodioxomolybdenum]", "note": "It's held by a transfer of charge, with no bond, and so this depends on its coverage.", "r²SCAN+rVV10": -1.21, "rev-vdW-DF2": -0.98, "optB88-vdW": -1.21}], "agreement": {"margin": 0.1, "all methods": {"on_each_member's_sign": {"agree": 3, "disagree": 0}, "on_each_pair's_order": {"agree": 3, "disagree": 0}}, "rev-vdW-DF2 against r²SCAN+rVV10": {"on_each_member's_sign": {"agree": 3, "disagree": 0}, "on_each_pair's_order": {"agree": 3, "disagree": 0}, "mean_difference": 0.29, "mean_absolute_difference_as_percent_of_the_mean_size": 20.1, "mean_absolute_difference_in_changes_between_members_as_percent_of_their_mean_size": 19.5}, "optB88-vdW against r²SCAN+rVV10": {"on_each_member's_sign": {"agree": 3, "disagree": 0}, "on_each_pair's_order": {"agree": 3, "disagree": 0}, "mean_difference": 0.0433, "mean_absolute_difference_as_percent_of_the_mean_size": 10.0, "mean_absolute_difference_in_changes_between_members_as_percent_of_their_mean_size": 21.0}}}, {"quantity": "the whole precursor's adsorption energy on the layer with one molecule missing, in eV", "methods_and_checks": ["Plane-wave PAW DFT on slabs in the DFT code. Learned potentials proposed the structures, r²SCAN+rVV10 converged them, and any other method is a single point on those. Energies have no zero-point terms. Each member has the fastest of its searched reactions, by transition-state theory at 250 °C and 10 Pa, so the sort can change along the series. A product can fall back until its by-product leaves, or until a further step uses it up, which is assumed to take a second. An H atom that splits off an arriving molecule on a metal is assumed not to return. The layer is one packing in a small periodic cell, on an ideal slab, and a missing molecule repeats in every cell. A real layer has a range of gaps, and boundaries and dirt, and can spread aside to make room. A co-reactant can also change it, as by hydrolysing a silane's remaining ligands. So these numbers don't say whether a real film grows. No barrier in a layer has been checked against a measurement. Forty cases on layers were searched again, from another seed and with twice the effort. In r²SCAN+rVV10, 76 bound states moved by 0.06 eV on average (5% of the binding), and three were lower by 0.2 to 0.9 eV. 126 reactions' tops moved by 0.15 eV (13% of their mean distance from the gas's level): 12 were lower by 0.2 to 1.3 eV, and 14 higher by 0.2 to 1.0. So the fastest rate at 250 °C moved over a hundredfold on 17 of 75 faces. Both searches share their potentials and their rules for sites, and can miss the same path. These are calculated steps on ideal slabs, and no forecast of whether or where a film grows, even where the methods agree. A rule that we built on such steps called 22 of 50 published cases of selective deposition rightly (44%), where always saying “no selectivity” gets 25."], "members": [{"member": "Mo(CO)₆ [hexacarbonylmolybdenum]", "r²SCAN+rVV10": -0.53, "rev-vdW-DF2": -0.38, "optB88-vdW": -0.64}, {"member": "MoCl₅ [molybdenum pentachloride]", "r²SCAN+rVV10": -6.77, "rev-vdW-DF2": -6.25, "optB88-vdW": -6.22}, {"member": "MoO₂Cl₂ [dichlorodioxomolybdenum]", "r²SCAN+rVV10": -5.33, "rev-vdW-DF2": -4.77, "optB88-vdW": -4.84}], "agreement": {"margin": 0.1, "all methods": {"on_each_member's_sign": {"agree": 3, "disagree": 0}, "on_each_pair's_order": {"agree": 3, "disagree": 0}}, "rev-vdW-DF2 against r²SCAN+rVV10": {"on_each_member's_sign": {"agree": 3, "disagree": 0}, "on_each_pair's_order": {"agree": 3, "disagree": 0}, "mean_difference": 0.41, "mean_absolute_difference_as_percent_of_the_mean_size": 9.7, "mean_absolute_difference_in_changes_between_members_as_percent_of_their_mean_size": 6.6}, "optB88-vdW against r²SCAN+rVV10": {"on_each_member's_sign": {"agree": 3, "disagree": 0}, "on_each_pair's_order": {"agree": 3, "disagree": 0}, "mean_difference": 0.31, "mean_absolute_difference_as_percent_of_the_mean_size": 9.1, "mean_absolute_difference_in_changes_between_members_as_percent_of_their_mean_size": 10.6}}}]}